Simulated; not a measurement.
{"material": "R3m MoS₂(0001) on I4/mmm Ca₄As₂O(001)", "family": "junctions of semiconductors and insulators", "design": {"substrate": "Ca4As2O", "film": "MoS2 R3m", "fit": 1}, "method": "One abrupt interface between two stoichiometric slabs in vacuum, at 0 K, with the film strained to the substrate. Indices are on the axes of each space group's standard setting. Each crystal was relaxed beforehand in r²SCAN+rVV10 in VASP. The learned potential PET-MAD ranked its faces and endings, and with D3 chose the arrangement, and but for magnetic metals and some other magnets set the film's thinning and inner displacements and each slab's far face, which DFT holds as they are. r²SCAN+rVV10 in our DFT code (PAW, 480 eV, dipole correction) relaxed up to 6 Å on each side of the interface, and the same atoms of each slab alone, for up to three pairs of endings. The values are those of the pair with the highest work of separation less the cost of its two cuts, which is the potential's less what the bare slabs gain in DFT. Band edges are those of the unstrained bulk crystals in HSE06, plus any spin–orbit shift from r²SCAN in VASP, lined up by the atoms' potentials in each slab's middle, and followed to the interface along any field there.", "check_against_measurements": {"summary": "The valence offsets were compared with published measurements on 103 pairs, whatever face was measured, and the conduction offsets on 40, many of them derived from measured gaps. They were 0.91 and 0.93 eV off (root mean square). Half of the valence offsets were within 0.38 eV, but 19 missed by over 1 eV, and the worst by 3.9 eV. Sorted afterwards, those with a face that is said to be made neutral by a partly filled plane, or with a warning of a field, did no better than predicting no change, and those with a gap of over 6 eV were about 1.2 eV off. The work and the dipole are unchecked. About a fifth of the library was added after this comparison: most of its magnets, ordered alloys and semimetals, every crystal of over 24 atoms, and those with Pr, Nd or a noble gas.", "properties": {"valence offset": {"bar": "missed, with a mean error in a change of 0.92 eV, against a bar of 0.35 and 1.76 for predicting no change", "least_change_taken_as_resolved": "0.95 eV"}, "conduction offset": {"bar": "missed, with a mean error in a change of 0.70 eV, against a bar of 0.35 and 1.42 for predicting no change", "least_change_taken_as_resolved": "0.95 eV"}}}, "known_limit": "Our DFT code often warns that a k-mesh, which is shifted off Γ, lacks the crystal's symmetry. For 107 bulk crystals with that warning, the HSE06 gaps were within 0.1 eV of VASP's. Its effect on the slabs is untested.", "warnings": ["Nothing tests how far the two crystals would react in time, or whether this interface could be grown. Other faces, endings or oxygen contents can give very different values."], "substrate": {"formula": "Ca4As2O", "space_group": "I4/mmm", "lattice_lengths_A": [4.53, 4.53, 15.358], "face": "(001)", "cells_in_the_ending": 1, "outer_planes_before_relaxing": "Ca, As at 0.5 Å, Ca₂O at 2.6 Å", "on_the_relaxed_bare_face": "each element's outermost atom lies at a depth of 0.0 Å for Ca, 0.4 Å for As and 2.5 Å for O", "hse06_gap_eV": 1.86, "r2scan_rvv10_gap_without_spin_orbit_coupling_eV": 1.55, "spin_orbit_coupling_included": true, "bare_ionisation_energy_eV": 3.91, "bare_electron_affinity_eV": 2.05}, "film": {"formula": "MoS2", "space_group": "R3m", "lattice_lengths_A": [3.178, 3.178, 18.608], "face": "(0001)", "cells_in_the_ending": 1, "outer_planes_before_relaxing": "S, Mo at 1.6 Å", "on_the_relaxed_bare_face": "each element's outermost atom lies at a depth of 0.0 Å for S and 1.6 Å for Mo", "note": "The lattice lengths are the unstrained crystal's, and the bare levels the strained film's.", "hse06_gap_eV": 1.41, "r2scan_rvv10_gap_without_spin_orbit_coupling_eV": 1.02, "spin_orbit_coupling_included": true, "bare_ionisation_energy_eV": 5.68, "bare_electron_affinity_eV": 4.27}, "fit": "12 cells of MoS₂(0001) on 5 of Ca₄As₂O(001), with [1-210] along [1-10], in 102.6 Å² and 249 atoms; the film is strained by +0.8% and −3.0% in the plane and +1.0% along its normal", "values": {"valence_offset_eV": -0.76, "conduction_offset_eV": -1.21, "work_of_separation_J_per_m2": 0.53, "shortest_distance_across_A": 2.95, "interface_dipole_eV": 1.02, "alignment": "staggered (type II), with the lower conduction edge in MoS₂ and the higher valence edge in Ca₄As₂O"}, "standard_errors": {}, "definitions": {"valence_offset_eV": "The film's valence edge less the substrate's.", "conduction_offset_eV": "The film's conduction edge less the substrate's.", "work_of_separation_J_per_m2": "The energy to part the interface into two relaxed slabs, with the film still strained.", "shortest_distance_across_A": "The shortest distance between an atom of the substrate and one of the film.", "interface_dipole_eV": "How far joining raises the film's levels against the substrate's, from where a common vacuum level puts them."}, "search": ["the learned potential PET-MAD, with D3's dispersion, relaxed 32 placings, and has a work of separation of 0.68 J/m² for this one", "Ca₄As₂O ends, before relaxing and in one cell of its face, in Ca, As at 0.5 Å, Ca₂O at 2.6 Å", "MoS₂ ends, before relaxing and in one cell of its face, in S, Mo at 1.6 Å"], "other_endings": [], "bonding": "shortest distance across 2.95 Å (S–Ca, the film's atom first); contacts within 1.17 times their covalent radii and 0.7 Å of both atoms' shortest: S–Ca 6.8 per nm² at 2.95–3.20 Å", "structure": {"cell_A": [[4.53, 4.53, 0.0], [-13.591, 9.061, 0.0], [0.0, 0.0, 60.48]], "symbols": "Ca As Ca Ca O As Ca Ca As Ca Ca O As Ca Ca As Ca Ca O As Ca Ca As Ca Ca O As Ca Ca As Ca Ca O As Ca Ca As Ca Ca O As Ca Ca As Ca Ca O As Ca Ca As Ca Ca O As Ca Ca As Ca Ca O As Ca Ca As Ca Ca O As Ca Ca As Ca Ca O As Ca Ca As Ca Ca O As Ca Ca As Ca Ca O As Ca Ca As Ca Ca O As Ca Ca As Ca Ca O As Ca S Mo S S Mo S S Mo S S Mo S S Mo S S Mo S S Mo S S Mo S S Mo S S Mo S S Mo S S Mo S S Mo S S Mo S S Mo S S Mo S S Mo S S Mo S S Mo S S Mo S S Mo S S Mo S S Mo S S Mo S S Mo S S Mo S S Mo S S Mo S S Mo S S Mo S S Mo S S Mo S S Mo S S Mo S S Mo S S Mo S S Mo S S Mo S S Mo S S Mo S S Mo S S Mo S S Mo S S Mo S S Mo S S Mo S S Mo S S Mo S", "substrate_atoms": 105, "positions_from_the_learned_potential_A": [[-9.06, 9.06, 7.7], [-6.8, 11.32, 8.11], [-6.8, 9.06, 10.22], [-9.06, 11.33, 10.22], [-9.06, 9.06, 10.17], [-6.8, 11.33, 12.32], [-9.06, 9.06, 12.85], [-6.8, 11.33, 15.26], [-9.06, 9.06, 15.79], [-9.06, 11.33, 17.9], [-6.8, 9.06, 17.9], [-6.8, 11.33, 17.9], [-9.06, 9.06, 20.0], [-6.8, 11.33, 20.53], [-9.06, 9.06, 22.94], [-6.8, 11.33, 23.47], [-6.82, 9.07, 25.57], [-9.05, 11.32, 25.59], [-9.07, 9.06, 25.38], [-6.83, 11.34, 27.66], [-9.04, 9.1, 28.44], [-4.53, 4.53, 7.7], [-2.27, 6.79, 8.11], [-2.27, 4.53, 10.22], [-4.53, 6.8, 10.22], [-4.53, 4.53, 10.17], [-2.27, 6.8, 12.32], [-4.53, 4.53, 12.85], [-2.27, 6.8, 15.26], [-4.53, 4.53, 15.79], [-4.53, 6.8, 17.9], [-2.27, 4.53, 17.9], [-2.27, 6.8, 17.9], [-4.53, 4.53, 20.0], [-2.27, 6.8, 20.53], [-4.53, 4.53, 22.94], [-2.27, 6.8, 23.47], [-2.26, 4.53, 25.6], [-4.54, 6.8, 25.61], [-4.53, 4.53, 25.57], [-2.25, 6.79, 27.67], [-4.51, 4.53, 28.27], [-4.53, 9.06, 7.7], [-6.8, 6.79, 8.11], [-2.27, 9.06, 10.22], [-9.06, 6.8, 10.22], [-4.53, 9.06, 10.17], [-6.8, 6.8, 12.32], [-4.53, 9.06, 12.85], [-6.8, 6.8, 15.26], [-4.53, 9.06, 15.79], [-9.06, 6.8, 17.9], [-6.8, 4.53, 17.9], [-6.8, 6.8, 17.9], [-4.53, 9.06, 20.0], [-6.8, 6.8, 20.53], [-4.53, 9.06, 22.94], [-6.8, 6.8, 23.47], [-6.8, 4.53, 25.61], [-9.08, 6.82, 25.59], [-4.54, 9.07, 25.61], [-6.83, 6.82, 27.66], [-4.57, 9.1, 28.18], [0.0, 0.0, 7.7], [2.26, 2.26, 8.11], [-11.33, 9.06, 10.22], [-0.0, 2.27, 10.22], [-9.06, 13.59, 10.17], [2.27, 2.27, 12.32], [0.0, 0.0, 12.85], [2.27, 2.27, 15.26], [0.0, 0.0, 15.79], [0.0, 2.27, 17.9], [-11.33, 9.06, 17.9], [2.27, 2.27, 17.9], [4.53, 4.53, 20.0], [2.27, 2.27, 20.53], [0.0, 0.0, 22.94], [2.27, 2.27, 23.47], [-11.32, 9.07, 25.6], [0.0, 2.24, 25.57], [-9.05, 13.58, 25.42], [-11.31, 11.31, 27.66], [4.52, 4.53, 28.35], [0.0, 4.53, 7.7], [-2.27, 2.26, 8.11], [2.26, 4.53, 10.22], [-0.0, 6.8, 10.22], [-0.0, 4.53, 10.17], [-2.27, 2.27, 12.32], [0.0, 4.53, 12.85], [-2.27, 2.27, 15.26], [0.0, 4.53, 15.79], [0.0, 6.8, 17.9], [2.27, 4.53, 17.9], [-2.27, 2.27, 17.9], [-0.0, 4.53, 20.0], [-2.27, 2.27, 20.53], [0.0, 4.53, 22.94], [-2.27, 2.27, 23.47], [2.28, 4.51, 25.57], [0.01, 6.79, 25.61], [0.01, 4.52, 25.58], [-2.24, 2.23, 27.65], [0.05, 4.47, 28.2], [-3.95, 9.13, 52.78], [-2.69, 7.87, 51.21], [-3.95, 9.14, 49.65], [-5.68, 8.59, 46.62], [-4.41, 7.32, 45.05], [-5.68, 8.59, 43.49], [-4.42, 7.33, 40.35], [-3.91, 9.09, 38.79], [-4.42, 7.33, 37.22], [-3.88, 9.06, 34.21], [-2.62, 7.77, 32.65], [-3.88, 9.05, 31.09], [-6.22, 6.87, 52.78], [-4.95, 5.6, 51.21], [-6.22, 6.87, 49.65], [-7.94, 6.33, 46.62], [-6.68, 5.06, 45.05], [-7.94, 6.33, 43.49], [-6.69, 5.07, 40.35], [-6.17, 6.82, 38.79], [-6.69, 5.07, 37.22], [-6.16, 6.8, 34.24], [-4.88, 5.52, 32.69], [-6.13, 6.78, 31.11], [-5.46, 3.85, 52.78], [0.33, 7.11, 51.21], [-5.46, 3.85, 49.65], [-2.66, 7.84, 46.62], [-1.39, 6.57, 45.05], [-2.66, 7.84, 43.49], [-1.4, 6.58, 40.35], [-5.42, 3.8, 38.79], [-1.4, 6.58, 37.22], [-5.39, 3.75, 34.23], [0.41, 7.04, 32.65], [-5.39, 3.79, 31.1], [-0.18, 5.36, 52.78], [1.09, 4.09, 51.21], [-0.18, 5.36, 49.65], [-1.9, 4.82, 46.62], [-0.64, 3.55, 45.05], [-1.9, 4.82, 43.49], [-0.64, 3.56, 40.35], [-0.13, 5.31, 38.79], [-0.65, 3.56, 37.22], [-0.09, 5.27, 34.2], [1.16, 4.0, 32.61], [-0.13, 5.29, 31.08], [-3.2, 6.11, 52.78], [-1.93, 4.85, 51.21], [-3.2, 6.12, 49.65], [-4.92, 5.57, 46.62], [-3.66, 4.3, 45.05], [-4.92, 5.57, 43.49], [-3.66, 4.31, 40.35], [-3.15, 6.07, 38.79], [-3.67, 4.31, 37.22], [-3.12, 6.04, 34.24], [-1.87, 4.76, 32.66], [-3.15, 6.02, 31.1], [-2.44, 3.09, 52.78], [-1.18, 1.83, 51.21], [-2.44, 3.1, 49.65], [0.36, 7.08, 46.62], [1.63, 5.81, 45.05], [0.36, 7.08, 43.49], [1.62, 5.82, 40.35], [-2.4, 3.05, 38.79], [1.62, 5.82, 37.22], [-2.37, 3.01, 34.22], [-1.11, 1.75, 32.63], [-2.38, 3.03, 31.09], [2.84, 4.6, 52.78], [-9.48, 12.4, 51.21], [2.84, 4.61, 49.65], [1.12, 4.06, 46.62], [2.38, 2.79, 45.05], [1.12, 4.06, 43.49], [2.38, 2.8, 40.35], [2.89, 4.56, 38.79], [2.38, 2.8, 37.22], [2.92, 4.51, 34.18], [-9.41, 12.32, 32.6], [2.91, 4.54, 31.04], [0.58, 2.34, 52.78], [-11.75, 10.13, 51.21], [0.58, 2.34, 49.65], [-1.15, 1.8, 46.62], [0.12, 0.53, 45.05], [-1.15, 1.8, 43.49], [0.11, 0.54, 40.35], [0.62, 2.29, 38.79], [0.11, 0.54, 37.22], [0.66, 2.25, 34.18], [-11.68, 10.06, 32.6], [0.62, 2.26, 31.04], [-12.26, 8.38, 52.78], [-6.46, 11.64, 51.21], [-12.26, 8.38, 49.65], [-9.45, 12.37, 46.62], [-8.19, 11.1, 45.05], [-9.45, 12.37, 43.49], [-8.2, 11.11, 40.35], [-12.22, 8.33, 38.79], [-8.2, 11.11, 37.22], [-12.19, 8.31, 34.16], [-6.4, 11.56, 32.6], [-12.19, 8.31, 31.03], [-6.97, 9.89, 52.78], [-5.71, 8.62, 51.21], [-6.97, 9.89, 49.65], [-8.7, 9.35, 46.62], [-7.43, 8.08, 45.05], [-8.7, 9.35, 43.49], [-7.44, 8.09, 40.35], [-6.93, 9.84, 38.79], [-7.44, 8.09, 37.22], [-6.91, 9.83, 34.2], [-5.65, 8.54, 32.65], [-6.89, 9.78, 31.06], [-9.99, 10.64, 52.78], [-8.73, 9.38, 51.21], [-9.99, 10.65, 49.65], [-11.72, 10.1, 46.62], [-10.45, 8.83, 45.05], [-11.72, 10.1, 43.49], [-10.46, 8.84, 40.35], [-9.95, 10.6, 38.79], [-10.46, 8.84, 37.22], [-9.93, 10.57, 34.18], [-8.65, 9.29, 32.62], [-9.91, 10.56, 31.04], [-9.24, 7.62, 52.78], [-7.97, 6.36, 51.21], [-9.24, 7.63, 49.65], [-6.43, 11.61, 46.62], [-5.17, 10.34, 45.05], [-6.43, 11.61, 43.49], [-5.18, 10.35, 40.35], [-9.2, 7.58, 38.79], [-5.18, 10.35, 37.22], [-9.19, 7.55, 34.19], [-7.9, 6.28, 32.64], [-9.16, 7.53, 31.06]], "relaxed_positions_A": [[-9.06, 9.06, 7.7], [-6.8, 11.32, 8.11], [-6.8, 9.06, 10.22], [-9.06, 11.33, 10.22], [-9.06, 9.06, 10.17], [-6.8, 11.33, 12.32], [-9.06, 9.06, 12.85], [-6.8, 11.33, 15.26], [-9.06, 9.06, 15.79], [-9.06, 11.33, 17.9], [-6.8, 9.06, 17.9], [-6.8, 11.33, 17.9], [-9.06, 9.06, 20.0], [-6.8, 11.33, 20.53], [-9.06, 9.06, 22.94], [-6.8, 11.33, 23.47], [-6.8, 9.06, 25.59], [-9.05, 11.32, 25.6], [-9.06, 9.06, 25.58], [-6.8, 11.33, 27.68], [-9.05, 9.07, 28.27], [-4.53, 4.53, 7.7], [-2.27, 6.79, 8.11], [-2.27, 4.53, 10.22], [-4.53, 6.8, 10.22], [-4.53, 4.53, 10.17], [-2.27, 6.8, 12.32], [-4.53, 4.53, 12.85], [-2.27, 6.8, 15.26], [-4.53, 4.53, 15.79], [-4.53, 6.8, 17.9], [-2.27, 4.53, 17.9], [-2.27, 6.8, 17.9], [-4.53, 4.53, 20.0], [-2.27, 6.8, 20.53], [-4.53, 4.53, 22.94], [-2.27, 6.8, 23.47], [-2.26, 4.53, 25.61], [-4.53, 6.8, 25.6], [-4.53, 4.53, 25.65], [-2.26, 6.8, 27.68], [-4.54, 4.53, 28.19], [-4.53, 9.06, 7.7], [-6.8, 6.79, 8.11], [-2.27, 9.06, 10.22], [-9.06, 6.8, 10.22], [-4.53, 9.06, 10.17], [-6.8, 6.8, 12.32], [-4.53, 9.06, 12.85], [-6.8, 6.8, 15.26], [-4.53, 9.06, 15.79], [-9.06, 6.8, 17.9], [-6.8, 4.53, 17.9], [-6.8, 6.8, 17.9], [-4.53, 9.06, 20.0], [-6.8, 6.8, 20.53], [-4.53, 9.06, 22.94], [-6.8, 6.8, 23.47], [-6.8, 4.53, 25.59], [-9.07, 6.81, 25.59], [-4.53, 9.06, 25.64], [-6.81, 6.81, 27.67], [-4.55, 9.08, 28.14], [0.0, 0.0, 7.7], [2.26, 2.26, 8.11], [-11.33, 9.06, 10.22], [-0.0, 2.27, 10.22], [-9.06, 13.59, 10.17], [2.27, 2.27, 12.32], [0.0, 0.0, 12.85], [2.27, 2.27, 15.26], [0.0, 0.0, 15.79], [0.0, 2.27, 17.9], [-11.33, 9.06, 17.9], [2.27, 2.27, 17.9], [4.53, 4.53, 20.0], [2.27, 2.27, 20.53], [0.0, 0.0, 22.94], [2.27, 2.27, 23.47], [-11.32, 9.07, 25.61], [0.0, 2.26, 25.59], [-9.06, 13.59, 25.62], [-11.32, 11.33, 27.69], [4.52, 4.52, 28.23], [0.0, 4.53, 7.7], [-2.27, 2.26, 8.11], [2.26, 4.53, 10.22], [-0.0, 6.8, 10.22], [-0.0, 4.53, 10.17], [-2.27, 2.27, 12.32], [0.0, 4.53, 12.85], [-2.27, 2.27, 15.26], [0.0, 4.53, 15.79], [0.0, 6.8, 17.9], [2.27, 4.53, 17.9], [-2.27, 2.27, 17.9], [0.0, 4.53, 20.0], [-2.27, 2.27, 20.53], [0.0, 4.53, 22.94], [-2.27, 2.27, 23.47], [2.27, 4.52, 25.59], [0.0, 6.8, 25.6], [0.0, 4.53, 25.64], [-2.26, 2.25, 27.68], [0.03, 4.52, 28.16], [-3.96, 9.13, 52.79], [-2.69, 7.86, 51.23], [-3.96, 9.13, 49.67], [-5.68, 8.59, 46.63], [-4.42, 7.32, 45.07], [-5.68, 8.59, 43.5], [-4.42, 7.33, 40.36], [-3.91, 9.08, 38.8], [-4.42, 7.33, 37.24], [-3.88, 9.06, 34.13], [-2.62, 7.77, 32.58], [-3.88, 9.04, 31.01], [-6.22, 6.86, 52.79], [-4.96, 5.6, 51.23], [-6.22, 6.87, 49.67], [-7.95, 6.32, 46.63], [-6.68, 5.05, 45.07], [-7.95, 6.32, 43.5], [-6.69, 5.06, 40.36], [-6.18, 6.82, 38.8], [-6.69, 5.06, 37.24], [-6.17, 6.8, 34.17], [-4.88, 5.53, 32.62], [-6.13, 6.78, 31.03], [-5.47, 3.84, 52.79], [0.33, 7.11, 51.23], [-5.47, 3.85, 49.67], [-2.66, 7.83, 46.63], [-1.4, 6.56, 45.07], [-2.66, 7.83, 43.5], [-1.4, 6.57, 40.36], [-5.42, 3.79, 38.8], [-1.4, 6.57, 37.24], [-5.4, 3.76, 34.15], [0.42, 7.04, 32.58], [-5.39, 3.78, 31.02], [-0.18, 5.35, 52.79], [1.08, 4.09, 51.23], [-0.18, 5.36, 49.67], [-1.91, 4.81, 46.63], [-0.64, 3.54, 45.07], [-1.91, 4.81, 43.5], [-0.65, 3.55, 40.36], [-0.14, 5.3, 38.8], [-0.65, 3.55, 37.24], [-0.09, 5.27, 34.13], [1.16, 4.0, 32.54], [-0.13, 5.29, 31.01], [-3.2, 6.11, 52.79], [-1.94, 4.84, 51.23], [-3.2, 6.11, 49.67], [-4.93, 5.57, 46.63], [-3.66, 4.3, 45.07], [-4.93, 5.57, 43.5], [-3.67, 4.31, 40.36], [-3.16, 6.06, 38.8], [-3.67, 4.31, 37.24], [-3.12, 6.04, 34.17], [-1.88, 4.76, 32.6], [-3.14, 6.02, 31.02], [-2.45, 3.09, 52.79], [-1.18, 1.82, 51.23], [-2.45, 3.09, 49.67], [0.36, 7.08, 46.63], [1.62, 5.81, 45.07], [0.36, 7.08, 43.5], [1.62, 5.82, 40.36], [-2.4, 3.04, 38.8], [1.62, 5.82, 37.24], [-2.37, 3.0, 34.16], [-1.11, 1.75, 32.57], [-2.38, 3.03, 31.01], [2.84, 4.6, 52.79], [-9.49, 12.39, 51.23], [2.84, 4.6, 49.67], [1.11, 4.06, 46.63], [2.38, 2.79, 45.07], [1.11, 4.06, 43.5], [2.37, 2.8, 40.36], [2.88, 4.55, 38.8], [2.37, 2.8, 37.24], [2.92, 4.51, 34.11], [-9.41, 12.32, 32.53], [2.91, 4.54, 30.97], [0.57, 2.33, 52.79], [-11.75, 10.13, 51.23], [0.57, 2.34, 49.67], [-1.15, 1.79, 46.63], [0.11, 0.52, 45.07], [-1.15, 1.79, 43.5], [0.11, 0.53, 40.36], [0.62, 2.28, 38.8], [0.11, 0.53, 37.24], [0.66, 2.25, 34.12], [-11.68, 10.05, 32.53], [0.63, 2.26, 30.97], [-12.26, 8.37, 52.79], [-6.47, 11.64, 51.23], [-12.26, 8.38, 49.67], [-9.46, 12.36, 46.63], [-8.19, 11.09, 45.07], [-9.46, 12.36, 43.5], [-8.2, 11.1, 40.36], [-12.22, 8.33, 38.8], [-8.2, 11.1, 37.24], [-12.19, 8.3, 34.09], [-6.4, 11.56, 32.53], [-12.19, 8.3, 30.95], [-6.98, 9.88, 52.79], [-5.71, 8.62, 51.23], [-6.98, 9.89, 49.67], [-8.7, 9.34, 46.63], [-7.44, 8.07, 45.07], [-8.7, 9.34, 43.5], [-7.44, 8.08, 40.36], [-6.93, 9.84, 38.8], [-7.44, 8.08, 37.24], [-6.91, 9.83, 34.12], [-5.65, 8.53, 32.59], [-6.9, 9.79, 30.98], [-10.0, 10.64, 52.79], [-8.73, 9.37, 51.23], [-10.0, 10.64, 49.67], [-11.72, 10.1, 46.63], [-10.46, 8.83, 45.07], [-11.72, 10.1, 43.5], [-10.46, 8.84, 40.36], [-9.95, 10.59, 38.8], [-10.47, 8.84, 37.24], [-9.93, 10.57, 34.1], [-8.66, 9.3, 32.56], [-9.92, 10.56, 30.96], [-9.24, 7.62, 52.79], [-7.98, 6.35, 51.23], [-9.24, 7.62, 49.67], [-6.44, 11.61, 46.63], [-5.17, 10.34, 45.07], [-6.44, 11.61, 43.5], [-5.18, 10.35, 40.36], [-9.2, 7.57, 38.8], [-5.18, 10.35, 37.24], [-9.19, 7.55, 34.11], [-7.89, 6.29, 32.57], [-9.16, 7.53, 30.97]], "largest_force_eV_per_A": 0.043}, "run_times": ["structure search with the learned potential PET-MAD and D3 (249 atoms): 317 s on 16 vCPUs (AMD EPYC).", "r²SCAN+rVV10 potentials and edges of a bulk crystal in our DFT code, 2 runs (3 to 7 atoms): 5 to 9 s each on 16 vCPUs (AMD EPYC).", "HSE06 band edges of a bulk crystal in our DFT code, 2 runs (3 to 7 atoms): 9 to 17 s each on 16 vCPUs (AMD EPYC).", "r²SCAN+rVV10 relaxation of a slab in our DFT code (249 atoms): 1,542 s on 60 vCPUs (AMD EPYC).", "r²SCAN+rVV10 single point of a slab in our DFT code (249 atoms): 290 s on 60 vCPUs (Intel Xeon).", "r²SCAN+rVV10 relaxation of a slab in our DFT code, 2 runs (105 to 144 atoms): 78 to 128 s each on 16 vCPUs (AMD EPYC).", "r²SCAN+rVV10 single point of a slab in our DFT code, 2 runs (105 to 144 atoms): 82 to 107 s each on 16 vCPUs (AMD EPYC)."]}